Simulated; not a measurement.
{"reaction": "HfCpCl3 + Si(OCH3)(OSiH3)3 → Hf(CH3O)CpCl2 + SiCl(OSiH3)3", "site": "Si(OCH3)(OSiH3)3 stands for a methoxy group. The surface is silica.", "what": "Exchange. It breaks Hf–Cl and Si–O, and makes Hf–O and Si–Cl.", "abbreviations": {"Cp": "cyclopentadienyl, C5H5"}, "about": "In area-selective deposition, unwanted growth often starts at a few sites or flaws of the surface that should stay bare. This is one first reaction at such a site, of a precursor, a fragment of one, an inhibitor, a co-reactant or a by-product. The second reactant is a small molecule that stands for one site of a surface, and its other groups only cap the bonds that would go on into the solid. It's free in the gas, so it lacks the solid's stiffness, crowding and neighbouring sites, and a cap that bends round and binds can set a value or a trend. Each molecule is taken as a monomer, though some dimerise, as many of Al's do. The entropies and rates are those of two free molecules, so they don't give a chance of sticking to a surface. The reaction was listed by rule, so the same pair may react faster in another way, and its molecules may never have been made. A complex may be held by a cap, and needn't be the lowest. Formulas show which atoms were joined at the start, and no multiple bonds.", "method": {"program": "PySCF 2.15.1, in Gaussian basis sets with density fitting. Elements beyond Kr have scalar-relativistic core potentials, and lighter ones no relativity.", "search": "The learned potential OrbMol-v2 searched each molecule's shapes, conformers and spins. It sought the path from random guesses with the bonds half made, and by drawing the free molecules together, and followed each saddle down on both sides. Isomers of one complex are taken to interconvert freely.", "structures": "The lowest few forms of each molecule and the lowest path's saddles were relaxed in ωB97X-D3(BJ), in def2-TZVP with def2-SVP on C and H. So were that path's intermediates, and the reactants' complex and the deepest one where the potential binds them by over 34 kJ/mol, in one whole spin. That functional also gave the harmonic vibrations (by finite differences), the dipoles, the Mayer bond orders and the Hirshfeld charges, whose free atoms are spherical, spin-restricted Hartree–Fock ones.", "energies": "Single points on those structures in def2-TZVPD, with no counterpoise correction. ωB97M-V is the main method, and each molecule has the spin that is lowest in it. Open shells are unrestricted, and so is a singlet saddle, pair's complex or molecule with a partly filled d shell, where ωB97X-D3(BJ) finds that lower. Those states were tested for stability only in that functional, from which the others start. The d⁰ molecules of Cr, Ru and Os were tested too, unless a doubt says otherwise, but are taken as open shells only where all four functionals prefer that by 8 kJ/mol or more, since exact exchange favours it. Other singlet molecules are restricted and untested. r²SCAN has no exact exchange, and usually puts barriers too low. Spin–orbit coupling is left out, but for the levels of free O, OH and halogen atoms, which are from separate first-order PBE0 runs in our DFT code.", "CCSD(T)": "On restricted Hartree–Fock orbitals with a frozen core, in def2-TZVPP, plus MP2's change on going to def2-QZVPP. It isn't extrapolated to a complete basis. Transition metals' outer s and p shells, and the d shells of Ga to Br and In to I, are correlated in these valence bases with no counterpoise correction, which overbinds their saddles and complexes (by up to 26 kJ/mol, or 39%, in a few tests in MP2).", "thermal_terms": "Ideal gases at 1 bar, of rigid rotors with unscaled harmonic vibrations, each in one conformer. The entropy of modes under about 100 cm⁻¹ is damped by Grimme's formula. All the methods share these terms.", "rates": "Transition-state theory from the free reactants over each saddle, with Eckart's tunnelling. That is in series with their meeting, as hard spheres 5 Å across, and with the products' parting, by detailed balance with such a meeting (or for a single product, with its falling apart at kT/h). They're forward rates, in the limit of high pressure, with any complex in a steady state. An error of 10 kJ/mol changes one eightfold at 300 °C. The shared entropies' error can be tenfold too, and isn't in the spread."}, "known_errors": ["Against measurements on small molecules, ωB97M-V missed three of our five marks. Its reaction enthalpies are off by 7 kJ/mol on average (8%) in 27 cases with no transition metal, which passed, and by 20 (24%) in 14 with one, which missed. Its 16 rates of abstraction are off threefold on average, which passed. Its 12 other rates are off twentyfold, and their changes between like cases by 106%, which missed. The worst are its only two of transition metals: Ti(NMe2)4 with NH3 is ten million times too slow, for no known reason, and Fe(CO)4 with H2, which changes spin, 20,000 times too fast. Its 20 activation energies are off by 7 kJ/mol (42%), which missed. In that order CCSD(T), which lacks that Ti case, is off by 6%, 16%, elevenfold, eightfold and 21%. Four more cases have no calculated rate. Nearly all the rates are of silanes and germanes, and none is of Mo, W, Ru, Rh or Ir, nor of an exchange between centres, a silylation, an addition to an oxo or a transfer of O.", "In 47 random cases with a rate, most of them small, a separate search from other random starts gave one over ten times higher in 1 (2%), by 300,000 times, and over ten times lower in 2.", "DFT refines only the potential's lowest saddle for a stage, unless that fails. ", "No site's model was checked against a measurement on a surface. So a small difference between two sites may be chance."], "molecules": {"HfCpCl3": {"spin": "singlet", "reacting_bonds": ["Hf–Cl 2.35 Å, order 1.10"], "charges_e": ["Hf +0.56"], "dipole_D": 4.32, "symmetry_number": 1}, "Si(OCH3)(OSiH3)3": {"spin": "singlet", "reacting_bonds": ["Si–O 1.62 Å, order 1.24"], "charges_e": ["Si +0.60"], "dipole_D": 1.13, "symmetry_number": 1}, "Hf(CH3O)CpCl2": {"spin": "singlet", "reacting_bonds": ["Hf–O 1.90 Å, order 1.13"], "charges_e": ["Hf +0.61"], "dipole_D": 4.68, "symmetry_number": 1}, "SiCl(OSiH3)3": {"spin": "singlet", "reacting_bonds": ["Si–Cl 2.06 Å, order 1.12"], "charges_e": ["Si +0.57"], "dipole_D": 0.12, "symmetry_number": 3}}, "reaction_enthalpy_at_298_K_kJ_mol": {"ωB97M-V": 30.3, "PW6B95-D3(BJ)": 30.4, "PBE0-D3(BJ)": 29.1, "r²SCAN-D4": 28.5, "CCSD(T)": 29.9, "range": "1.9 kJ/mol, 6% of their mean size", "signs": "agree"}, "of_which_zero_point_kJ_mol": -2.3, "reaction_entropy_at_298_K_J_mol_K": -5.2, "ωB97M-V_reaction_free_energy_at_1_bar_kJ_mol": {"100 °C": 32.5, "200 °C": 33.4, "300 °C": 34.4, "400 °C": 35.4}, "paths": [{"whole_spin": "singlet", "tries": 248, "path": "The lowest found. A lower one may exist.", "stages": [{"saddle_between": "the reactants' complex and the products' complex, by descents on the potential, whose saddle is like this one", "imaginary_mode_cm-1": "80i", "enthalpy_over_the_free_reactants_at_298_K_kJ_mol": {"ωB97M-V": 23.2, "PW6B95-D3(BJ)": 12.2, "PBE0-D3(BJ)": 34.9, "r²SCAN-D4": 42.7, "range": "30.5 kJ/mol, 108% of their mean size", "signs": "agree"}, "of_which_zero_point_kJ_mol": 10.2, "entropy_at_298_K_J_mol_K": -283.0, "parting": ["Hf–Cl 2.71 Å, order 0.46", "Si–O 1.74 Å, order 0.83"], "forming": ["Hf–O 2.21 Å, order 0.44", "Si–Cl 2.36 Å, order 0.64"], "other_bonds_between_the_two": ["Hf–O 2.33 Å, order 0.29"], "charge_on_the_first_reactants_atoms_e": 0.01, "structure_Å": "Hf 0.00 0.00 0.00; C -1.20 -1.84 -1.16; H -0.66 -2.79 -1.23; C -2.02 -1.44 -0.09; H -2.25 -2.02 0.81; C -2.48 -0.12 -0.36; H -3.11 0.48 0.29; C -1.92 0.29 -1.59; H -2.05 1.26 -2.06; C -1.12 -0.77 -2.08; H -0.54 -0.76 -3.00; Cl -0.76 0.69 2.17; Cl 0.55 2.06 -1.09; Cl 2.44 0.43 1.10; C 2.50 -0.62 -2.03; H 3.11 0.23 -1.70; H 3.14 -1.45 -2.37; H 1.85 -0.29 -2.85; O 1.67 -1.08 -0.96; Si 2.32 -1.84 0.47; O 2.74 -3.18 -0.39; Si 3.72 -4.42 0.07; H 3.21 -5.08 1.30; H 5.11 -3.96 0.29; H 3.71 -5.40 -1.04; O 0.76 -1.91 1.10; Si 0.41 -2.39 2.68; H 0.98 -3.75 2.83; H -1.06 -2.44 2.79; H 1.02 -1.46 3.65; O 3.33 -2.15 1.73; Si 4.33 -1.43 2.83; H 5.27 -0.50 2.15; H 5.11 -2.53 3.45; H 3.57 -0.72 3.88"}], "lowest_complexes_found": [{"what": "the reactants' complex", "enthalpy_over_the_free_reactants_at_298_K_kJ_mol": {"ωB97M-V": -75.3, "PW6B95-D3(BJ)": -82.2, "PBE0-D3(BJ)": -57.8, "r²SCAN-D4": -52.0, "range": "30.2 kJ/mol, 45% of their mean size", "signs": "agree"}, "entropy_at_298_K_J_mol_K": -267.0, "parting": ["Hf–Cl 2.47 Å, order 0.91", "Si–O 1.67 Å, order 1.00"], "forming": ["Hf–O 2.34 Å, order 0.27", "Si–Cl 3.36 Å, order 0.04"], "other_bonds_between_the_two": ["Hf–O 2.36 Å, order 0.24"], "charge_on_the_first_reactants_atoms_e": -0.15}]}], "rates": {"°C": [100, 200, 300, 400], "log10_rate_constant_cm3_per_molecule_and_s": {"ωB97M-V": [-24.4, -23.3, -22.5, -21.8], "PW6B95-D3(BJ)": [-22.7, -21.9, -21.3, -20.9], "PBE0-D3(BJ)": [-25.9, -24.4, -23.4, -22.6], "r²SCAN-D4": [-27.0, -25.3, -24.1, -23.2], "range": [4.3, 3.4, 2.8, 2.3]}, "ωB97M-V_log10_chance_per_collision": [-14.7, -13.6, -12.8, -12.2], "ωB97M-V_limited_at_300_°C_by": "a saddle", "ωB97M-V_tunnelling_factor_at_the_highest_saddle": [0.72, 0.75, 0.78, 0.8]}, "doubts": ["Some of these results are doubtful; see the notes after them."], "notes_on_the_results": {"doubts": ["The highest saddle is also held by another of the model's groups (Hf–O 2.33 Å, order 0.29). Unless that is a neighbouring group of the site itself, a surface may not offer it, so the saddle may lie too low."]}, "run_times": ["search over shapes, conformers and spins, with the learned potential OrbMol-v2, 4 runs (14 to 21 atoms): 50 to 102 s each on 4 vCPUs (AMD EPYC, Intel Xeon).", "ωB97X-D3(BJ) relaxations and vibrations, and single points in four functionals, in PySCF, 2 runs (14 to 18 atoms): 1,043 to 1,763 s each on 8 vCPUs (AMD EPYC).", "ωB97X-D3(BJ) relaxations and vibrations, and single points in four functionals, in PySCF, 2 runs (17 to 21 atoms): 846 to 1,387 s each on 16 vCPUs (AMD EPYC).", "search for a reaction's path, with the learned potential OrbMol-v2, 2 runs (35 atoms): 2,548 to 2,595 s each on 16 vCPUs (AMD EPYC).", "ωB97X-D3(BJ) saddle search and vibrations, and single points in four functionals, in PySCF (35 atoms): 7,963 s on 32 vCPUs (AMD EPYC).", "ωB97X-D3(BJ) relaxation of a complex, its vibrations, and single points in four functionals, in PySCF (35 atoms): 15,873 s on 32 vCPUs (Intel Xeon).", "CCSD(T) in a triple-zeta basis, and MP2 in that and a quadruple-zeta one, in PySCF, 4 runs (14 to 21 atoms): 2,468 to 5,719 s each on 32 vCPUs (AMD EPYC)."]}